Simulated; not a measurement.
{"material": "amorphous Si₇₄Y₁₈Al₈ oxynitride with 8% N", "family": "silicate, aluminate and oxynitride glasses", "design": {"Al": 8, "Mg": 0, "Sr": 0, "La": 0, "Y": 18, "Sc": 0, "Ta": 0, "Ti": 0, "nitrogen": 8}, "nominal_atomic_percent": {"Si": 26.45, "Y": 6.43, "Al": 2.86, "O": 59.12, "N": 5.14}, "method": "One small cell of this glass, which a learned potential quenched from the melt. r²SCAN in the DFT code relaxed the atoms without spin, in a cell whose volume the potential had set, and HSE06 was run on the result. A gap lies between a cell's highest filled and lowest empty levels at Γ, so tail and defect states count. The formation energy is from the elements' crystals and O₂ and N₂ molecules, with no correction. The quench is many orders of magnitude faster than any real melt's, and the glass has no hydrogen or pores, so a deposited film may be denser or lighter. This composition may crystallise, unmix or lose nitrogen when it is really melted.", "check_against_measurements": "None of these values has been checked against measurements.", "atoms_in_the_cell": {"Al": 2, "N": 5, "O": 47, "Si": 22, "Y": 5}, "shows_crystalline_order": false, "formation_energy_ev_per_atom": -2.831, "r2scan_gap_ev": 4.016, "hse06_gap_ev": 4.973, "relaxation": {"converged": true, "steps": 8, "energy_change_ev": -0.099, "largest_force_left_ev_per_angstrom": 0.053}, "structure_from_the_learned_potential": {"cubic_cell_side_angstrom": 10.448, "positions_angstrom": {"Al": [[5.433, 3.25, 1.0], [6.238, 8.747, 8.105]], "N": [[1.54, 1.674, 2.89], [3.784, 0.608, 10.439], [3.528, 10.168, 2.924], [7.164, 3.628, 1.446], [3.861, 1.899, 7.659]], "O": [[5.289, 2.989, 9.705], [8.269, 1.828, 10.266], [0.41, 4.911, 7.598], [1.411, 3.271, 9.302], [7.335, 6.145, 0.401], [9.698, 2.365, 7.788], [6.199, 3.32, 7.319], [9.264, 9.348, 5.349], [5.937, 10.378, 1.726], [2.134, 0.435, 5.48], [7.57, 5.289, 8.234], [9.843, 4.801, 3.756], [1.624, 8.112, 9.619], [5.233, 7.358, 8.42], [10.258, 9.448, 8.458], [3.416, 7.216, 2.208], [3.132, 5.797, 10.405], [6.802, 8.711, 6.454], [5.391, 10.293, 8.381], [9.885, 2.676, 1.714], [1.04, 0.346, 10.334], [9.892, 1.869, 4.414], [9.158, 4.406, 10.249], [9.332, 6.929, 9.233], [1.465, 2.648, 6.612], [9.64, 0.169, 2.387], [3.455, 2.199, 4.77], [5.115, 5.077, 1.596], [7.363, 5.739, 3.147], [10.304, 8.229, 3.156], [7.981, 0.637, 6.552], [6.959, 10.233, 4.246], [9.606, 8.753, 0.523], [3.054, 6.839, 7.028], [3.242, 8.084, 4.694], [7.804, 4.581, 5.55], [2.513, 10.169, 8.216], [8.837, 6.883, 4.964], [5.648, 5.753, 6.416], [2.542, 4.569, 2.151], [0.863, 7.701, 5.625], [4.062, 4.754, 8.089], [7.714, 9.116, 9.043], [4.422, 2.15, 1.898], [7.862, 8.685, 2.364], [5.464, 8.296, 3.244], [2.318, 5.546, 4.9]], "Si": [[9.978, 7.974, 4.744], [4.538, 6.249, 7.508], [1.322, 9.636, 9.274], [6.888, 4.777, 6.841], [3.473, 5.722, 1.503], [4.757, 3.279, 8.204], [4.416, 0.524, 1.541], [8.337, 5.674, 9.62], [8.495, 5.428, 4.314], [2.676, 0.914, 3.89], [9.392, 9.073, 2.069], [2.843, 1.803, 6.269], [6.835, 5.265, 1.71], [3.845, 8.429, 3.233], [2.351, 7.002, 5.511], [0.549, 3.354, 7.929], [10.276, 1.546, 2.895], [6.548, 9.422, 2.894], [9.196, 8.583, 9.413], [3.903, 0.445, 8.78], [8.61, 3.099, 0.72], [7.647, 9.782, 5.644]], "Y": [[1.974, 2.095, 0.575], [7.382, 1.406, 8.467], [1.351, 4.009, 3.876], [1.616, 6.102, 8.988], [10.216, 0.88, 6.279]]}}, "structure_relaxed_by_dft": {"cubic_cell_side_angstrom": 10.448, "positions_angstrom": {"Al": [[5.417, 3.273, 1.009], [6.253, 8.729, 8.131]], "N": [[1.525, 1.691, 2.881], [3.809, 0.565, 10.434], [3.541, 10.195, 2.907], [7.156, 3.62, 1.455], [3.851, 1.898, 7.669]], "O": [[5.25, 3.048, 9.703], [8.225, 1.797, 10.274], [0.413, 4.89, 7.569], [1.386, 3.263, 9.305], [7.354, 6.133, 0.42], [9.64, 2.385, 7.789], [6.181, 3.359, 7.328], [9.269, 9.341, 5.338], [5.97, 10.446, 1.765], [2.115, 0.422, 5.451], [7.572, 5.306, 8.241], [9.828, 4.805, 3.751], [1.667, 8.082, 9.628], [5.213, 7.356, 8.437], [10.269, 9.409, 8.483], [3.395, 7.246, 2.197], [3.165, 5.763, 10.403], [6.816, 8.676, 6.474], [5.426, 10.301, 8.355], [9.864, 2.675, 1.716], [1.052, 0.316, 10.324], [9.864, 1.898, 4.408], [9.131, 4.348, 10.218], [9.379, 6.881, 9.27], [1.426, 2.569, 6.652], [9.617, 0.169, 2.407], [3.407, 2.226, 4.776], [5.123, 5.094, 1.609], [7.355, 5.748, 3.164], [10.31, 8.218, 3.157], [8.0, 0.602, 6.566], [6.96, 10.204, 4.275], [9.654, 8.734, 0.538], [3.065, 6.883, 7.006], [3.253, 8.12, 4.678], [7.825, 4.587, 5.573], [2.534, 10.152, 8.217], [8.831, 6.886, 4.975], [5.662, 5.793, 6.407], [2.55, 4.608, 2.168], [0.874, 7.704, 5.605], [4.023, 4.773, 8.037], [7.72, 9.005, 9.084], [4.379, 2.168, 1.871], [7.86, 8.678, 2.357], [5.458, 8.311, 3.213], [2.343, 5.573, 4.895]], "Si": [[9.98, 7.97, 4.741], [4.534, 6.273, 7.486], [1.342, 9.595, 9.272], [6.886, 4.816, 6.846], [3.475, 5.751, 1.504], [4.722, 3.305, 8.2], [4.443, 0.547, 1.535], [8.344, 5.657, 9.638], [8.494, 5.434, 4.32], [2.664, 0.932, 3.871], [9.4, 9.068, 2.078], [2.821, 1.774, 6.273], [6.836, 5.261, 1.724], [3.844, 8.455, 3.214], [2.367, 7.027, 5.487], [0.517, 3.349, 7.943], [10.269, 1.556, 2.89], [6.561, 9.44, 2.9], [9.216, 8.539, 9.437], [3.933, 0.42, 8.778], [8.588, 3.066, 0.722], [7.652, 9.749, 5.667]], "Y": [[1.981, 2.05, 0.554], [7.421, 1.543, 8.412], [1.366, 4.043, 3.863], [1.634, 6.07, 8.985], [10.207, 0.889, 6.239]]}}, "run_times": ["a learned potential's quench at 7 K/ps in LAMMPS, 4 melts to a run, 4 runs (400 atoms): 3,983 to 4,786 s each on 4 vCPUs (AMD EPYC).", "a learned potential's quench of 6 small cells in LAMMPS (81 atoms): 250 s on 4 vCPUs (AMD EPYC).", "r²SCAN relaxation, 6 runs (79 to 81 atoms): 16 to 44 s each on 16 vCPUs (AMD EPYC, Intel Xeon).", "r²SCAN single point, 6 runs (79 to 81 atoms): 6 to 14 s each on 16 vCPUs (AMD EPYC, Intel Xeon).", "HSE06 single point, 6 runs (79 to 81 atoms): 11 to 24 s each on 16 vCPUs (AMD EPYC, Intel Xeon)."]}